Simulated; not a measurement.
{"formula": "KCmCl4", "space_group": "P-1", "property": "orbital make-up of the electronic states", "method": {"name": "r²SCAN+rVV10, with Löwdin's projections of the states", "program": "our DFT code", "known_error": "In our tests on 61 crystals, our DFT code and VASP agreed within 0.05 eV on a centre and 1 point on a share nine times in ten, but another choice of orbitals often changes a share by 10 to 60% of itself, and typically moves a centre by 0.1 eV, or by 0.3 for an early metal's d and 0.7 for a metal's p."}, "notes": ["Our DFT code projects the states on free atoms' orbitals, made orthogonal by Löwdin's method, and our own script averages over energy, so counts and shares are approximate.", "A shell's centre is the mean energy of the middle 80% of its filled states, over all its element's atoms, and its marks are the means around their 10% and 90% points. Its count includes its share of the bonds, so a formally empty shell has one too.", "Energies are from the valence-band top, and states are counted down to −12 eV, or −17 for K 3p, Cm 6d and Cl 3p. A shell may have gaps between its marks, so its centre is a mean and needn't be a level. Weight in a distant band can pull a mark far out, and the centre too.", "In reality the 5f states of Cm are much changed by spin–orbit coupling and by correlation, which are left out, so their figures are only a rough guide.", "The shares of the highest filled and the lowest empty state are means over any states that are degenerate with them. Those within 0.3 eV can differ, since a flatter band nearby can outweigh that state.", "The rest of the states lies in shells that aren't named, such as most elements' outer s, or in no orbital, as between the atoms. Most metals' empty p shells aren't projected on, so their neighbours' counts and shares take in part of that weight.", "The d shell of Cm is wide enough to take in part of the neighbours' states, so its weight in the filled states can be too high.", "The remaining notes are on the crystal's structure and ground state.", "Nearly all the compounds of Cm from which the hull is built are copies of like elements' compounds, so a missing competing phase is likelier than usual.", "The gap of a halide in r²SCAN+rVV10 is typically 25 to 35% too narrow, by our tests.", "With spin–orbit coupling a gap in r²SCAN+rVV10 is usually too narrow, so it needn't be nearer the real one than the gap without.", "r²SCAN+rVV10 can choose the wrong magnetic order, or give one to a crystal that really has none."], "values": {"filled_shells": {"K 3p": {"electrons_per_atom": 6.0, "centre_eV": -11.16, "lower_mark_eV": -11.2, "upper_mark_eV": -11.1}, "Cm 6d": {"electrons_per_atom": 1.7, "centre_eV": null, "lower_mark_eV": null, "upper_mark_eV": -0.9}, "Cm 5f": {"electrons_per_atom": 7.1, "centre_eV": -1.12, "lower_mark_eV": -1.9, "upper_mark_eV": -0.3}, "Cl 3p": {"electrons_per_atom": 5.5, "centre_eV": -1.33, "lower_mark_eV": -2.6, "upper_mark_eV": -0.3}}, "shares_within_0.3_eV_of_the_valence_band_top_percent": {"Cl 3p": 77, "Cm 5f": 21, "Cm 6d": 1, "the rest": 1}, "shares_within_0.3_eV_of_the_conduction_band_bottom_percent": {"Cm 5f": 96, "Cl 3p": 2, "Cm 6d": 1, "the rest": 1}, "shares_of_the_highest_filled_state_percent": {"Cl 3p": 73, "Cm 5f": 25, "Cm 6d": 1, "the rest": 1}, "shares_of_the_lowest_empty_state_percent": {"Cm 5f": 94, "Cm 6d": 3, "Cl 3p": 1, "the rest": 2}}, "structure": {"cell": {"a": 6.536, "b": 6.811, "c": 7.601, "alpha": 89.51, "beta": 91, "gamma": 80.83}, "sites": [["K", "2i", 0.2221, 0.2095, 0.0416], ["Cm", "2i", 0.2052, 0.7054, 0.4431], ["Cl", "2i", 0.0758, 0.4968, 0.7277], ["Cl", "2i", 0.0984, 0.9919, 0.6998], ["Cl", "2i", 0.3555, 0.7531, 0.1249], ["Cl", "2i", 0.4144, 0.2995, 0.4047]], "relaxed_in": "r²SCAN+rVV10", "starting_structure": "a guess, made by putting other elements into another crystal's structure, with its cell estimated from like compounds, by learned potentials and a fit to DFT's volumes"}, "ground_state": {"method": "r²SCAN+rVV10", "program": "our DFT code", "energy_above_hull_meV_per_atom": 28, "magnetic_order": "antiferromagnetic"}, "notes_on_the_results": {"notes": ["Part of Cm 6d lies far down, among the s bands, which pull its lower mark down to −13.6 eV, and can pull its centre too, which comes out at −4.03 eV, so neither is given as a value.", "The highest energy at which K 3p holds most of the states is −11.06 eV, and the next band begins 7.80 eV above that."]}, "run_times": {"this_property": ["Our DFT code, r²SCAN+rVV10 single point with density of states (12 atoms, 4×4×4 k-mesh, 648-point k-mesh for the density of states, spin-polarised): 5.2 min on 16 vCPUs (Intel Xeon)."]}}